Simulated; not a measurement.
{"reaction": "Ti(CH3)Cl3 + SiH4 → Ti(SiH3)Cl3 + CH4", "what": "Silylation in the gas: the SiH3 of SiH4 takes the place of CH3 on Ti, and that leaves with its H.", "about": "One reaction of two uncharged molecules in the gas. The first is a precursor for atomic layer or chemical vapour deposition, a fragment of one or the product of its earlier exchanges, and the other a co-reactant, etchant, by-product or radical that it may meet. Such reactions run where doses overlap, and are only analogues of those on a surface. The reaction was listed by rule, so the same pair may react faster in another way, and its molecules may never have been made. Each is taken as a monomer, though some, such as BH3 and many of Al's, dimerise. Formulas show which atoms are joined, and no multiple bonds.", "method": {"program": "PySCF 2.15.1, in Gaussian basis sets with density fitting. Elements beyond Kr have scalar-relativistic core potentials, and lighter ones no relativity.", "search": "The learned potential OrbMol-v2 searched each molecule's shapes, conformers and spins. It sought the path from random guesses with the bonds half made, and by drawing the free molecules together, and followed each saddle down on both sides. Isomers of one complex are taken to interconvert freely.", "structures": "The lowest few forms of each molecule and the lowest path's saddles were relaxed in ωB97X-D3(BJ), in def2-TZVP with def2-SVP on C and H. So were that path's intermediates, and the reactants' complex and the deepest one where the potential binds them by over 34 kJ/mol, in one whole spin. That functional also gave the harmonic vibrations (by finite differences), the dipoles, the Mayer bond orders and the Hirshfeld charges, whose free atoms are spherical, spin-restricted Hartree–Fock ones.", "energies": "Single points on those structures in def2-TZVPD, with no counterpoise correction. ωB97M-V is the main method, and each molecule has the spin that is lowest in it. Open shells are unrestricted, and so is a singlet saddle, pair's complex or molecule with a partly filled d shell, where ωB97X-D3(BJ) finds that lower. Those states were tested for stability only in that functional, from which the others start. The d⁰ molecules of Cr, Ru and Os were tested too, unless a doubt says otherwise, but are taken as open shells only where all four functionals prefer that by 8 kJ/mol or more, since exact exchange favours it. Other singlet molecules are restricted and untested. r²SCAN has no exact exchange, and usually puts barriers too low. Spin–orbit coupling is left out, but for the levels of free O, OH and halogen atoms, which are from separate first-order PBE0 runs in our DFT code.", "CCSD(T)": "On restricted Hartree–Fock orbitals with a frozen core, in def2-TZVPP, plus MP2's change on going to def2-QZVPP. It isn't extrapolated to a complete basis. Transition metals' outer s and p shells, and the d shells of Ga to Br and In to I, are correlated in these valence bases with no counterpoise correction, which overbinds their saddles and complexes (by up to 26 kJ/mol, or 39%, in a few tests in MP2).", "thermal_terms": "Ideal gases at 1 bar, of rigid rotors with unscaled harmonic vibrations, each in one conformer. The entropy of modes under about 100 cm⁻¹ is damped by Grimme's formula. All the methods share these terms.", "rates": "Transition-state theory from the free reactants over each saddle, with Eckart's tunnelling. That is in series with their meeting, as hard spheres 5 Å across, and with the products' parting, by detailed balance with such a meeting (or for a single product, with its falling apart at kT/h). They're forward rates, in the limit of high pressure, with any complex in a steady state. An error of 10 kJ/mol changes one eightfold at 300 °C. The shared entropies' error can be tenfold too, and isn't in the spread."}, "known_errors": ["Against measurements on small molecules, ωB97M-V missed three of our five marks. Its reaction enthalpies are off by 7 kJ/mol on average (8%) in 27 cases with no transition metal, which passed, and by 20 (24%) in 14 with one, which missed. Its 16 rates of abstraction are off threefold on average, which passed. Its 12 other rates are off twentyfold, and their changes between like cases by 106%, which missed. The worst are its only two of transition metals: Ti(NMe2)4 with NH3 is ten million times too slow, for no known reason, and Fe(CO)4 with H2, which changes spin, 20,000 times too fast. Its 20 activation energies are off by 7 kJ/mol (42%), which missed. In that order CCSD(T), which lacks that Ti case, is off by 6%, 16%, elevenfold, eightfold and 21%. Four more cases have no calculated rate. Nearly all the rates are of silanes and germanes, and none is of Mo, W, Ru, Rh or Ir, nor of an exchange between centres, a silylation, an addition to an oxo or a transfer of O.", "In 47 random cases with a rate, most of them small, a separate search from other random starts gave one over ten times higher in 1 (2%), by 300,000 times, and over ten times lower in 2.", "DFT refines only the potential's lowest saddle for a stage, unless that fails. "], "molecules": {"Ti(CH3)Cl3": {"spin": "singlet", "reacting_bonds": ["Ti–C 2.01 Å, order 1.20"], "dipole_D": 1.74, "symmetry_number": 3}, "SiH4": {"spin": "singlet", "reacting_bonds": ["H–Si 1.48 Å, order 0.96"], "dipole_D": 0.0, "symmetry_number": 12}, "Ti(SiH3)Cl3": {"spin": "singlet", "reacting_bonds": ["Ti–Si 2.51 Å, order 0.97"], "dipole_D": 0.35, "symmetry_number": 3}, "CH4": {"spin": "singlet", "reacting_bonds": ["H–C 1.10 Å, order 1.00"], "dipole_D": 0.0, "symmetry_number": 12}}, "reaction_enthalpy_at_298_K_kJ_mol": {"ωB97M-V": -1.2, "PW6B95-D3(BJ)": -6.1, "PBE0-D3(BJ)": -5.8, "r²SCAN-D4": 4.0, "CCSD(T)": -0.6, "range": "10.1 kJ/mol, of values near zero", "signs": "differ"}, "of_which_zero_point_kJ_mol": 8.0, "reaction_entropy_at_298_K_J_mol_K": 0.8, "ωB97M-V_reaction_free_energy_at_1_bar_kJ_mol": {"100 °C": -1.0, "200 °C": -0.2, "300 °C": 0.9, "400 °C": 2.1}, "paths": [{"whole_spin": "singlet", "tries": 192, "path": "The lowest found. A lower one may exist.", "stages": [{"saddle_between": "the reactants' complex and the products' complex, by descents in DFT", "imaginary_mode_cm-1": "1030i", "enthalpy_over_the_free_reactants_at_298_K_kJ_mol": {"ωB97M-V": 124.2, "PW6B95-D3(BJ)": 112.8, "PBE0-D3(BJ)": 100.1, "r²SCAN-D4": 107.0, "CCSD(T)": 115.9, "range": "24.1 kJ/mol, 22% of their mean size", "signs": "agree"}, "of_which_zero_point_kJ_mol": 6.8, "entropy_at_298_K_J_mol_K": -137.0, "parting": ["Ti–C 2.23 Å, order 0.77", "H–Si 1.77 Å, order 0.34"], "forming": ["Ti–Si 2.71 Å, order 0.58", "H–C 1.43 Å, order 0.36"], "other_bonds_between_the_two": ["Ti–H 1.76 Å, order 0.31"], "charge_on_the_first_reactants_atoms_e": -0.04, "structure_Å": "Ti 0.00 0.00 0.00; C -0.76 -0.61 -2.00; H -1.78 -0.22 -1.88; H -0.75 -1.69 -1.81; H -0.43 -0.43 -3.04; Cl -0.32 2.09 0.60; Cl -1.73 -1.14 0.83; Cl 1.82 -1.04 0.65; Si 1.81 1.25 -1.58; H 0.37 0.22 -1.71; H 2.59 1.78 -0.45; H 1.25 2.35 -2.41; H 2.64 0.35 -2.43"}]}], "rates": {"°C": [100, 200, 300, 400], "log10_rate_constant_cm3_per_molecule_and_s": {"ωB97M-V": [-30.7, -27.0, -24.5, -22.8], "PW6B95-D3(BJ)": [-29.1, -25.7, -23.5, -21.9], "PBE0-D3(BJ)": [-27.3, -24.3, -22.3, -20.9], "r²SCAN-D4": [-28.3, -25.1, -23.0, -21.4], "CCSD(T)": [-29.5, -26.1, -23.8, -22.1], "range": [3.4, 2.7, 2.2, 1.9]}, "ωB97M-V_log10_chance_per_collision": [-21.3, -17.7, -15.3, -13.5], "ωB97M-V_limited_at_300_°C_by": "a saddle", "ωB97M-V_tunnelling_factor_at_the_highest_saddle": [2.1, 1.6, 1.4, 1.2]}, "run_times": ["search over shapes, conformers and spins, with the learned potential OrbMol-v2, 4 runs (5 to 8 atoms): 9 to 35 s each on 4 vCPUs (AMD EPYC, Intel Xeon).", "ωB97X-D3(BJ) relaxations and vibrations, and single points in four functionals, in PySCF, 2 runs (8 atoms): 225 to 237 s each on 8 vCPUs (AMD EPYC).", "ωB97X-D3(BJ) relaxations and vibrations, and single points in four functionals, in PySCF, 2 runs (5 atoms): 15 to 24 s each on 4 vCPUs (AMD EPYC).", "search for a reaction's path, with the learned potential OrbMol-v2, 2 runs (13 atoms): 258 to 606 s each on 16 vCPUs (AMD EPYC).", "ωB97X-D3(BJ) saddle search and vibrations, and single points in four functionals, in PySCF (13 atoms): 1,493 s on 8 vCPUs (AMD EPYC).", "CCSD(T) in a triple-zeta basis, and MP2 in that and a quadruple-zeta one, in PySCF (13 atoms): 1,763 s on 16 vCPUs (Intel Xeon).", "CCSD(T) in a triple-zeta basis, and MP2 in that and a quadruple-zeta one, in PySCF, 2 runs (8 atoms): 796 to 924 s each on 8 vCPUs (AMD EPYC).", "CCSD(T) in a triple-zeta basis, and MP2 in that and a quadruple-zeta one, in PySCF, 2 runs (5 atoms): 7 to 38 s each on 4 vCPUs (AMD EPYC)."]}